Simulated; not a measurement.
{"title": "Diffusion of Cr through HfC, as an interstitial", "series": ["Cr in conducting carbides, between the sites", "Guests in HfC, between the sites"], "method": "Plane-wave PAW DFT in our DFT code, in a neutral periodic cell of the ideal crystal, of fixed size, at 0 K, with no zero-point energy or spin–orbit coupling. The learned potential PET-OMat-S 1.0 proposed starting structures, and gives none of the values. r²SCAN relaxed them with quicker settings: a 2×2×2 k-mesh, a smearing of 0.2 eV, coarser grids, larger cores for a host's late metals, and plane waves that fade out around 390 eV. r²SCAN's energies are single points at those structures, on a 5×5×5 mesh (interpolated from a coarser one) with that cutoff at 510 eV and a search for lower electronic and magnetic states, and are extrapolated from a smearing of 0.1 eV to none. PBEsol, RPBE and optB86b-vdW gave single points on the coarse mesh, with spin only where r²SCAN has moments and with those structures stretched to each one's own lattice, and take r²SCAN's correction for the mesh.", "search": "The potential found 5 forms and tried 13 paths between them. r²SCAN then made 9 relaxations, screened the saddles that could matter by single points, and made 1 climbing-image elastic band, from bent starts. No saddle's vibrations were calculated. The search lets the guest push out a host atom that stays near, but adds no other defect to the ideal crystal. This is diffusion through the perfect lattice, while in a real film grain boundaries are often much faster.", "definitions": "The migration barrier is the highest saddle of the lowest path found on which the guest can travel without end, over the defect's lowest form. The highest saddle over the guest's own element is the solution energy plus the barrier. The guest comes from body-centred cubic Cr, begun antiferromagnetic, whose atoms' moments, in μB, are 2.5 in r²SCAN, 0.0 in PBEsol, 1.4 in RPBE and 0.8 in optB86b-vdW. The host's formation energy takes its carbon from diamond. A relaxation volume is by how much the defect would swell a free crystal, and directions are on the conventional cell's three axes.", "known_errors": "Interstitials' barriers in compounds haven't been checked against measurements. In tests, a final mesh 1.6 times as dense moved 9 barriers by 0.01 eV on average (0.4% of their size, and 0.03 eV at most), and 21 vacancies' formation energies by 0.03 eV on average (1.4% of their size, and 0.13 eV at most). Cells of twice the size moved 14 barriers by 0.09 eV on average (3.0% of their size, and 0.39 eV at most), and 12 vacancies' formation energies by 0.07 eV on average (2.3% of their size, and 0.29 eV at most). VASP in our DFT code's place moved 7 barriers by 0.01 eV on average (0.3% of their size, and 0.02 eV at most), and 4 vacancies' formation energies by 0.01 eV on average (0.3% of their size, and 0.02 eV at most). The search can miss a lower path or form. Of 53 routes that a test searched again, twice as hard and with other potentials, 4 ended with a saddle or a resting form over 0.1 eV lower, and 2 with one that much higher, by up to 23% of the barrier. ", "host": {"name": "HfC", "structure": "rock salt", "space_group": "Fm-3m (225)", "r²SCAN lattice constants, Å": [4.641, 4.641, 4.641], "r²SCAN bulk modulus, GPa": 245, "supercell": "128 sites, at least 13.13 Å from their images", "formation energy, eV per atom": {"r²SCAN": -1.14, "PBEsol": -1.0, "RPBE": -0.97, "optB86b-vdW": -1.05}, "r²SCAN mean Bader charges, e": {"Hf": 2.07, "C": -2.07}, "r²SCAN chemical potentials, in eV from the pure elements'": {"Hf-rich (where C vacancies cost nothing)": {"Hf": -0.84, "C": -1.44}, "C-rich": {"Hf": -2.28, "C": 0.0}}}, "values": {"migration barrier, eV": {"r²SCAN": 1.5, "PBEsol": 1.27, "RPBE": 1.36, "optB86b-vdW": 1.28}, "solution energy, eV": {"r²SCAN": 7.11, "PBEsol": 7.02, "RPBE": 6.69, "optB86b-vdW": 6.95}, "highest saddle over the guest's own element, eV": {"r²SCAN": 8.6, "PBEsol": 8.29, "RPBE": 8.05, "optB86b-vdW": 8.22}, "directions": "That barrier is for travel in all three dimensions.", "agreement": "r²SCAN, PBEsol, RPBE and optB86b-vdW put the migration barrier from 1.27 to 1.50 eV, a spread of 15% of r²SCAN's value."}, "rates": {"about": "Each is log₁₀ of a rate in s⁻¹, as ν exp(−E/kT) with that functional's energy. ν is 5.2 THz, the frequency in a sine-shaped well of the limiting hop's r²SCAN height, length and mass. That leaves out the entropy and the number of equivalent hops, which can add two or more decades, and an error of 0.1 eV is 0.75 decades at 400 °C.", "one interstitial's passages over the highest saddle": {"100 °C": {"r²SCAN": -7.5, "PBEsol": -4.5, "RPBE": -5.7, "optB86b-vdW": -4.5}, "400 °C": {"r²SCAN": 1.5, "PBEsol": 3.2, "RPBE": 2.5, "optB86b-vdW": 3.2}, "800 °C": {"r²SCAN": 5.7, "PBEsol": 6.7, "RPBE": 6.3, "optB86b-vdW": 6.7}}}, "the lowest form, in r²SCAN": {"form": "The guest lies off the sites, 2.0 Å from the nearest.", "guest's nearest atoms' distances, Å": {"C": [1.89, 1.89, 1.89, 1.9], "Hf": [2.39, 2.39, 2.39, 2.39]}, "guest's Bader charge, e": 0.9, "guest's Bader volume, Å³": 7.6, "guest's moment, μB": 0.0, "relaxation volume, Å³": 19.9, "atoms around the guest (x y z from it, Å)": "C -1.10 1.09 1.09; C 1.09 1.09 -1.10; C 1.09 -1.10 1.09; C -1.10 -1.10 -1.10; Hf -1.39 1.36 -1.39; Hf 1.36 -1.39 -1.39; Hf -1.39 -1.39 1.36; Hf 1.38 1.38 1.38"}, "the highest saddle, in r²SCAN": {"on a hop in which": "the guest moves 2.34 Å", "guest's nearest atoms' distances, Å": {"C": [1.83, 1.83], "Hf": [2.1, 2.3]}, "guest's Bader charge, e": 0.75, "guest's Bader volume, Å³": 8.8, "guest's moment, μB": 0.0, "relaxation volume, Å³": 19.5, "atoms around the guest (x y z from it, Å)": "C 1.58 0.93 0.00; C -0.93 -1.58 0.00; Hf -1.49 1.49 0.00; Hf 1.63 -1.63 0.00; C -0.88 0.88 2.10; C -0.88 0.88 -2.10; Hf 1.44 0.93 -2.32; Hf -0.93 -1.44 2.32; Hf 1.44 0.93 2.32; Hf -0.93 -1.44 -2.32; C 1.43 -1.44 2.31; C 1.44 -1.43 -2.31"}, "path": {"about": "Energies here are r²SCAN's with the quicker settings, over form A, which is the lowest with the final ones. These hops can be repeated without end, and each round advances the guest by 1.64 Å along [0 1 1] on average.", "forms": {"A": {"energy, eV": 0.0, "form": "The guest lies off the sites, 2.0 Å from the nearest."}}, "hops": [{"from": "A", "to": "A", "in which": "the guest moves 2.34 Å", "top, eV": 1.59}]}, "run_times": ["r²SCAN relaxation of the perfect supercell, in our DFT code (128 atoms): 133 s on 16 vCPUs (AMD EPYC).", "r²SCAN single points at the full cutoff, on the fine mesh with a search for lower electronic states, and on the coarse mesh, in our DFT code (128 atoms): 768 s on 32 vCPUs (AMD EPYC).", "single points in PBEsol, RPBE, optB86b-vdW, in our DFT code (128 atoms): 260 s on 8 vCPUs (AMD EPYC).", "relaxations of a reference crystal or molecule in each functional, in our DFT code, 8 runs (2 to 8 atoms): 5 to 24 s each on 8 vCPUs (AMD EPYC).", "a search for forms and paths with the learned potential PET-OMat-S 1.0, which only proposes structures (129 atoms): 314 s on 8 vCPUs (Intel Xeon).", "a stretch of the search for the lowest path, which is many r²SCAN relaxations and elastic bands, in our DFT code (129 atoms): 140 s on one H100.", "r²SCAN single points at the full cutoff, on the fine mesh with a search for lower electronic states, and on the coarse mesh, in our DFT code, 2 runs (129 atoms): 68 to 76 s each on one H100.", "single points in PBEsol, RPBE, optB86b-vdW, in our DFT code (129 atoms): 20 s on one H100."]}